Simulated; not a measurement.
{"title": "Ordered monolayers of R–PO(OH)₂ (R = dodecyl) on bare Ag(111)", "method": "Plane-wave PAW DFT in VASP 6.6.1, at 0 K with no vibrations. rev-vdW-DF2 relaxed the structures, and r²SCAN+rVV10, optB88-vdW and BEEF-vdW are single points on those. The three vdW-DFs use VASP's recommended PAW datasets at 500 eV, and r²SCAN+rVV10 harder ones at 600 eV. The single points have real-space projectors, a dipole correction and on a metal a finer mesh of k-points than the relaxations. Smearing is Gaussian, of 0.15 eV on a metal and otherwise 0.03, and energies are extrapolated to none. At each density, rigid molecules with extended chains were packed from random starts, the learned potential PET-MAD-S with D3 relaxed and varied the best of those, and DFT relaxed the lowest few. The free molecule is the lowest of up to four conformers, with its chain extended.", "known_errors": "This kind of calculation missed our marks against measured monolayers, each of which was compared at its measured density, or else at the one with the lowest energy per molecule. For 33 layers the change of work function was off by 0.5 to 0.6 eV (69 to 87%, by the functional), mostly too negative, which is about as poor as guessing one value. Only 8 of those were measured from a clean face, and there rev-vdW-DF2 was off by 0.4 eV (56%). The tilts of 22 were off by 23° (109%), mostly too large. The thicknesses of 13 were off by 18%, and the densities of 18 by 19%, both mostly too small. The energies are unchecked. A second, harder search of 55 random layers found a packing over 0.1 eV lower for 3 of them, by up to 0.3 eV (16%). It moved their changes of work function, which depend strongly on the packing, by about 0.14 eV (12%) on average, and by up to 1.6 eV. Finer k-points moved 16 layers' energies by at most 0.02 eV (0.3% on average). The layer is a perfect crystal with at most three molecules in its cell, on a flat face. So small a cell can space the heads unevenly, which overstates a layer's crowding. A real layer has disordered chains, domains and pinholes, and may rebuild the face, as thiolates do on Cu, Ag and Au by binding adatoms. The search started from the stated form of the head, with acidic protons free to move, so another form may be lower. No barrier to forming the layer, or to its falling apart, was calculated. The energies leave out the entropy that a gas loses on binding, and any solvent, so they don't by themselves say which density forms. ", "face": {"name": "bare Ag(111)", "made": "The slab was cut from the bulk crystal, with 4 atomic layers. The lowest 2 are held at the bulk's places. It keeps the lattice constants of r²SCAN+rVV10, and was relaxed again in each layer's own cell."}, "molecule": {"formula": "C₁₂H₂₇O₃P", "smiles": "OP(=O)(O)CCCCCCCCCCCC", "R": "dodecyl"}, "equation": "R–PO(OH)₂ → RPO₃* + H₂", "notation": "* marks what is on the face, and a negative energy is downhill from the clean face and the gas. A tilt is from the face's normal, and the thickness runs from the clean face's highest atom to each molecule's highest, both other than H, and is averaged over the cell's molecules. The change of work function is that of the vacuum level over the face, against that under the slab.", "layers": [{"molecules_per_nm²": 4.63, "area_per_molecule_Å²": 21.6, "molecules_in_the_cell": 1, "k_points": "10×10", "energy_of_the_equation_per_molecule_eV": {"rev-vdW-DF2": -0.49, "r²SCAN+rVV10": -0.89, "optB88-vdW": -1.11, "BEEF-vdW": 0.11}, "energy_per_area_in_rev-vdW-DF2_eV_per_nm²": -2.3, "change_of_work_function_eV": {"rev-vdW-DF2": 0.45, "r²SCAN+rVV10": 0.7, "optB88-vdW": 0.48, "BEEF-vdW": 0.77}, "work_function_of_the_clean_slab_eV": {"rev-vdW-DF2": 4.77, "r²SCAN+rVV10": 4.53, "optB88-vdW": 4.8, "BEEF-vdW": 4.65}, "tilt_of_each_tail_degrees": [38], "thickness_Å": 14.9, "gauche_bonds_within_the_cell's_tails": 0, "each_molecule's_bonds_to_the_face_Å": ["O–Ag 2.30, O–Ag 2.32, O–Ag 2.34, O–Ag 2.39, O–Ag 2.40, O–Ag 2.48, O–Ag 2.55"], "packings_relaxed_with_the_potential": 67, "DFT's_other_packings_above_it_eV_per_molecule": [0.0, 0.01]}, {"molecules_per_nm²": 3.97, "area_per_molecule_Å²": 25.2, "molecules_in_the_cell": 2, "k_points": "4×9", "energy_of_the_equation_per_molecule_eV": {"rev-vdW-DF2": -0.61, "r²SCAN+rVV10": -0.97, "optB88-vdW": -1.19, "BEEF-vdW": -0.11}, "energy_per_area_in_rev-vdW-DF2_eV_per_nm²": -2.4, "change_of_work_function_eV": {"rev-vdW-DF2": 0.51, "r²SCAN+rVV10": 0.74, "optB88-vdW": 0.57, "BEEF-vdW": 0.81}, "work_function_of_the_clean_slab_eV": {"rev-vdW-DF2": 4.8, "r²SCAN+rVV10": 4.55, "optB88-vdW": 4.81, "BEEF-vdW": 4.67}, "tilt_of_each_tail_degrees": [47, 45], "thickness_Å": 13.6, "gauche_bonds_within_the_cell's_tails": 0, "each_molecule's_bonds_to_the_face_Å": ["O–Ag 2.23, O–Ag 2.23, O–Ag 2.29, O–Ag 2.34, O–Ag 2.36", "O–Ag 2.21, O–Ag 2.25, O–Ag 2.28, O–Ag 2.39"], "packings_relaxed_with_the_potential": 80, "DFT's_other_packings_above_it_eV_per_molecule": [0.0, 0.03]}, {"molecules_per_nm²": 3.47, "area_per_molecule_Å²": 28.8, "molecules_in_the_cell": 1, "k_points": "8×8", "energy_of_the_equation_per_molecule_eV": {"rev-vdW-DF2": -0.79, "r²SCAN+rVV10": -1.11, "optB88-vdW": -1.4, "BEEF-vdW": -0.56}, "energy_per_area_in_rev-vdW-DF2_eV_per_nm²": -2.7, "change_of_work_function_eV": {"rev-vdW-DF2": 0.11, "r²SCAN+rVV10": 0.26, "optB88-vdW": 0.16, "BEEF-vdW": 0.39}, "work_function_of_the_clean_slab_eV": {"rev-vdW-DF2": 4.76, "r²SCAN+rVV10": 4.51, "optB88-vdW": 4.77, "BEEF-vdW": 4.63}, "tilt_of_each_tail_degrees": [50], "thickness_Å": 12.9, "gauche_bonds_within_the_cell's_tails": 0, "each_molecule's_bonds_to_the_face_Å": ["O–Ag 2.22, O–Ag 2.28, O–Ag 2.36, O–Ag 2.39, O–Ag 2.39, O–Ag 2.54"], "packings_relaxed_with_the_potential": 80, "DFT's_other_packings_above_it_eV_per_molecule": [0.01, 0.02]}], "between_the_densities": {"molecules_per_nm²_with_the_lowest_energy_per_molecule": {"rev-vdW-DF2": 3.47, "r²SCAN+rVV10": 3.47, "optB88-vdW": 3.47, "BEEF-vdW": 3.47}, "one_density_is_within_0.05_eV_of_the_lowest_in_every_method": true, "energy_of_each_added_molecule_eV": {"from 3.47 to 3.97 per nm²": {"rev-vdW-DF2": 0.6, "r²SCAN+rVV10": 0.1, "optB88-vdW": 0.3, "BEEF-vdW": 3.1}, "from 3.97 to 4.63 per nm²": {"rev-vdW-DF2": 0.3, "r²SCAN+rVV10": -0.5, "optB88-vdW": -0.6, "BEEF-vdW": 1.5}}, "note": "An added molecule's energy is a small difference between two layers, which magnifies their errors several times."}, "structure_of_one_layer": {"molecules_per_nm²": 3.47, "cell_Å": [[2.883, 4.993, 0.0], [-2.883, 4.993, 0.0], [0.0, 0.0, 42.0]], "atoms_Å": ["Ag -1.44 4.16 1.00 held", "Ag 0.00 3.33 3.35 held", "Ag 1.42 2.49 5.73", "Ag 0.04 6.67 7.93", "Ag 0.00 1.66 1.00 held", "Ag -1.44 5.82 3.35 held", "Ag 0.00 4.98 5.67", "Ag 1.47 4.11 8.01", "Ag 0.00 6.66 1.00 held", "Ag 1.44 5.82 3.35 held", "Ag 2.89 5.02 5.76", "Ag -1.46 4.12 8.00", "Ag 1.44 4.16 1.00 held", "Ag 0.00 8.32 3.35 held", "Ag 1.46 7.47 5.72", "Ag -0.07 1.63 8.78", "O 1.43 4.97 10.12", "P -0.07 4.87 10.52", "O -0.90 6.03 9.85", "O -0.69 3.50 10.15", "C -0.26 5.17 12.29", "C 0.17 6.59 12.70", "C -0.56 7.07 13.96", "C -0.19 8.49 14.37", "C -1.00 9.00 15.57", "C -0.63 10.41 16.01", "C -1.44 10.91 17.21", "C -1.06 12.32 17.66", "C -1.88 12.81 18.86", "C -1.50 14.21 19.32", "C -2.33 14.70 20.51", "C -1.94 16.11 20.97", "H -1.34 5.02 12.49", "H 0.28 4.39 12.86", "H -0.05 7.30 11.87", "H 1.26 6.63 12.84", "H -0.37 6.37 14.80", "H -1.65 7.02 13.77", "H 0.89 8.54 14.61", "H -0.34 9.17 13.51", "H -0.87 8.30 16.42", "H -2.08 8.96 15.32", "H -0.76 11.11 15.16", "H 0.45 10.45 16.26", "H -1.31 10.20 18.05", "H -2.52 10.88 16.96", "H 0.02 12.35 17.91", "H -1.19 13.02 16.82", "H -1.75 12.10 19.70", "H -2.96 12.78 18.60", "H -0.43 14.24 19.59", "H -1.62 14.92 18.48", "H -3.40 14.68 20.24", "H -2.22 13.99 21.35", "H -2.56 16.45 21.81", "H -0.89 16.14 21.29", "H -2.06 16.84 20.15"]}, "run_times": ["rev-vdW-DF2 relaxation of a molecule in VASP, with the learned potential PET-MAD-S choosing the steps, 4 runs (43 atoms): 391 to 605 s each on 32 vCPUs (AMD EPYC, Intel Xeon).", "single points of a molecule in VASP, in rev-vdW-DF2, optB88-vdW, BEEF-vdW (43 atoms): 412 s on 32 vCPUs (AMD EPYC).", "single points of a molecule in VASP, in r²SCAN+rVV10 (43 atoms): 683 s on 32 vCPUs (AMD EPYC).", "rev-vdW-DF2 relaxation of a molecule in VASP, with the learned potential PET-MAD-S choosing the steps (2 atoms): 160 s on 8 vCPUs (AMD EPYC).", "single points of a molecule in VASP, in rev-vdW-DF2, optB88-vdW, BEEF-vdW (2 atoms): 206 s on 8 vCPUs (AMD EPYC).", "single points of a molecule in VASP, in r²SCAN+rVV10 (2 atoms): 183 s on 8 vCPUs (AMD EPYC).", "search over packings with the learned potential PET-MAD-S and D3, 2 runs (53 to 57 atoms): 241 to 251 s each on 16 vCPUs (AMD EPYC).", "rev-vdW-DF2 relaxation in VASP, with the learned potential PET-MAD-S choosing the steps, 10 runs (53 to 110 atoms): 918 to 6,630 s each on 32 vCPUs (AMD EPYC, Intel Xeon).", "rev-vdW-DF2 relaxation in VASP, with the learned potential PET-MAD-S choosing the steps, 6 runs (12 to 28 atoms): 404 to 1,139 s each on 16 vCPUs (AMD EPYC, Intel Xeon).", "single points in VASP, in rev-vdW-DF2, optB88-vdW, BEEF-vdW, 3 runs (53 to 110 atoms): 981 to 3,439 s each on 32 vCPUs (AMD EPYC).", "single points in VASP, in r²SCAN+rVV10, 6 runs (12 to 110 atoms): 1,378 to 3,929 s each on 32 vCPUs (AMD EPYC, Intel Xeon).", "single points in VASP, in rev-vdW-DF2, with spin, 3 runs (53 to 110 atoms): 512 to 1,440 s each on 32 vCPUs (AMD EPYC).", "single points in VASP, in rev-vdW-DF2, optB88-vdW, BEEF-vdW, 3 runs (12 to 28 atoms): 1,177 to 2,211 s each on 16 vCPUs (AMD EPYC).", "search over packings with the learned potential PET-MAD-S and D3 (110 atoms): 448 s on 32 vCPUs (AMD EPYC)."]}